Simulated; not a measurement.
{"formula": "La2Pd9Ga", "space_group": "Cmmm", "property": "orbital make-up of the electronic states", "method": {"name": "r²SCAN, with Löwdin's projections of the states", "program": "our DFT code", "known_error": "In our tests on 61 crystals, our DFT code and VASP agreed within 0.05 eV on a centre and 1 point on a share nine times in ten, but another choice of orbitals often changes a share by 10 to 60% of itself, and typically moves a centre by 0.1 eV, or by 0.3 for an early metal's d and 0.7 for a metal's p."}, "notes": ["Our DFT code projects the states on free atoms' orbitals, made orthogonal by Löwdin's method, and our own script averages over energy, so counts and shares are approximate.", "A shell's centre is the mean energy of the middle 80% of its filled states, over all its element's atoms, and its marks are the means around their 10% and 90% points. Its count includes its share of the bonds, so a formally empty shell has one too.", "Energies are from the Fermi level, and states are counted down to −12 eV, or −17 for La 5d, Ga 4s and Ga 4p. A shell may have gaps between its marks, so its centre is a mean and needn't be a level. Weight in a distant band can pull a mark far out, and the centre too.", "Densities of states are of both spins, and are converged to about 5%, except beside narrow peaks and in dips. Those at the Fermi level are averaged over about 0.1 eV, so beside a steep edge they take in its tail.", "The rest of the states lies in shells that aren't named, such as most elements' outer s, or in no orbital, as between the atoms. Most metals' empty p shells aren't projected on, so their neighbours' counts and shares take in part of that weight.", "The d shell of La is wide enough to take in part of the neighbours' states, so its weight in the filled states and at the Fermi level can be too high.", "The f shell of La is empty in the free atom, so its count is mixed in from other states, and its weight in the filled states and at the Fermi level depends much on the projection."], "structure": {"cell": {"a": 5.474, "b": 8.981, "c": 8.952}, "sites": [["La", "4k", 0, 0, 0.2346], ["Pd", "2b", 0.5, 0, 0], ["Pd", "4e", 0.25, 0.25, 0], ["Pd", "4f", 0.25, 0.25, 0.5], ["Pd", "8n", 0, 0.339, 0.2545], ["Ga", "2c", 0.5, 0, 0.5]], "relaxed_in": "r²SCAN", "starting_structure": "a guess, made by putting other elements into another crystal's structure, and relaxing or resizing it with learned potentials"}, "values": {"filled_shells": {"La 5d": {"electrons_per_atom": 1.8, "centre_eV": -2.81, "lower_mark_eV": -4.7, "upper_mark_eV": -0.7}, "La 4f": {"electrons_per_atom": 0.2, "centre_eV": -2.18, "lower_mark_eV": -4.1, "upper_mark_eV": -0.6}, "Pd 4d": {"electrons_per_atom": 9.3, "centre_eV": -2.75, "lower_mark_eV": -4.5, "upper_mark_eV": -1.0}, "Ga 4s": {"electrons_per_atom": 1.2, "centre_eV": -6.95, "lower_mark_eV": -8.1, "upper_mark_eV": -1.9}, "Ga 4p": {"electrons_per_atom": 2.1, "centre_eV": -3.28, "lower_mark_eV": -5.2, "upper_mark_eV": -0.6}}, "states_at_the_fermi_level_per_eV_per_atom": 0.42, "mean_states_per_eV_per_atom_in_ranges_from_the_fermi_level": {"−1.5 to 0 eV": 1.06, "−0.3 to 0 eV": 0.53, "0 to 0.3 eV": 0.37, "0 to 1.5 eV": 0.41}, "shares_at_the_fermi_level_percent": {"Pd 4d": 54, "La 5d": 13, "Ga 4p": 9, "La 4f": 2, "Ga 4s": 1, "the rest": 21}, "states_at_the_fermi_level_per_eV_per_atom_of_its_element": {"La 5d": 0.33, "La 4f": 0.039, "Pd 4d": 0.31, "Ga 4s": 0.058, "Ga 4p": 0.47}}, "ground_state": {"method": "r²SCAN", "program": "our DFT code", "energy_above_hull_meV_per_atom": 6, "magnetic_order": "none"}, "notes_on_the_results": {"notes": ["Within 1.5 eV of the Fermi level the density of states, per eV and atom and averaged over about 0.1 eV, is highest (2.22) at the lower end of that range. Within 1.5 eV of the Fermi level it is lowest (0.27) at +0.75 eV."]}, "run_times": {"this_property": ["Our DFT code, r²SCAN single point with density of states (12 atoms, 256 k-points, 1,568-point k-mesh for the density of states): 41 s on 16 vCPUs (AMD EPYC)."]}}